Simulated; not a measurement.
{"formula": "Mg4GaGe3", "space_group": "Pmm2", "property": "orbital make-up of the electronic states", "method": {"name": "r²SCAN, with Löwdin's projections of the states", "program": "our DFT code", "known_error": "In our tests on 61 crystals, our DFT code and VASP agreed within 0.05 eV on a centre and 1 point on a share nine times in ten, but another choice of orbitals often changes a share by 10 to 60% of itself, and typically moves a centre by 0.1 eV, or by 0.3 for an early metal's d and 0.7 for a metal's p."}, "notes": ["Our DFT code projects the states on free atoms' orbitals, made orthogonal by Löwdin's method, and our own script averages over energy, so counts and shares are approximate.", "A shell's centre is the mean energy of the middle 80% of its filled states, over all its element's atoms, and its marks are the means around their 10% and 90% points. Its count includes its share of the bonds, so a formally empty shell has one too.", "Energies are from the Fermi level, and states are counted down to −17 eV. A shell may have gaps between its marks, so its centre is a mean and needn't be a level. Weight in a distant band can pull a mark far out, and the centre too.", "Densities of states are of both spins, and are converged to about 5%, except beside narrow peaks and in dips. Those at the Fermi level are averaged over about 0.1 eV, so beside a steep edge they take in its tail.", "The rest of the states lies in shells that aren't named, such as most elements' outer s, or in no orbital, as between the atoms. Most metals' empty p shells aren't projected on, so their neighbours' counts and shares take in part of that weight."], "values": {"filled_shells": {"Ga 4s": {"electrons_per_atom": 1.4, "centre_eV": -6.73, "lower_mark_eV": -10.7, "upper_mark_eV": -2.2}, "Ga 4p": {"electrons_per_atom": 3.0, "centre_eV": -3.35, "lower_mark_eV": -8.4, "upper_mark_eV": -0.9}, "Ge 4s": {"electrons_per_atom": 1.6, "centre_eV": -8.99, "lower_mark_eV": -11.7, "upper_mark_eV": -3.8}, "Ge 4p": {"electrons_per_atom": 3.6, "centre_eV": -3.49, "lower_mark_eV": -7.3, "upper_mark_eV": -1.1}}, "states_at_the_fermi_level_per_eV_per_atom": 0.29, "mean_states_per_eV_per_atom_in_ranges_from_the_fermi_level": {"−1.5 to 0 eV": 0.24, "−0.3 to 0 eV": 0.22, "0 to 0.3 eV": 0.32, "0 to 1.5 eV": 0.38}, "shares_at_the_fermi_level_percent": {"Ge 4p": 46, "Ga 4p": 14, "Ge 4s": 8, "Ga 4s": 3, "the rest": 28}, "states_at_the_fermi_level_per_eV_per_atom_of_its_element": {"Ga 4s": 0.077, "Ga 4p": 0.33, "Ge 4s": 0.062, "Ge 4p": 0.35}}, "structure": {"cell": {"a": 3.895, "b": 4.133, "c": 9.791}, "sites": [["Mg", "1a", 0, 0, 0], ["Mg", "1b", 0, 0.5, 0.5063], ["Mg", "1c", 0.5, 0, 0.2789], ["Mg", "1d", 0.5, 0.5, 0.7729], ["Ga", "1a", 0, 0, 0.7229], ["Ge", "1b", 0, 0.5, 0.2265], ["Ge", "1c", 0.5, 0, 0.5561], ["Ge", "1d", 0.5, 0.5, 0.0544]], "relaxed_in": "r²SCAN", "starting_structure": "a guess, made by putting other elements into a structure that a learned potential had relaxed, and scaling its cell"}, "ground_state": {"method": "r²SCAN", "program": "our DFT code", "energy_above_hull_meV_per_atom": 122, "magnetic_order": "none"}, "notes_on_the_results": {"notes": ["Within 1.5 eV of the Fermi level the density of states, per eV and atom and averaged over about 0.1 eV, is highest (0.45) at +1.25 eV. Within 1.5 eV of the Fermi level it is lowest (0.20) at −0.55 eV."]}, "run_times": {"this_property": ["Our DFT code, r²SCAN single point with density of states (8 atoms, 324 k-points, 1,904-point k-mesh for the density of states): 33 s on 16 vCPUs (AMD EPYC)."]}}